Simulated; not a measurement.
{"reaction": "Nb(CH3)3Cl2 + Si2H6 → NbH(CH3)2Cl2 + CH3SiH2SiH3", "what": "Exchange of ligands in the gas: CH3 on Nb changes places with H on the Si of Si2H6.", "about": "One reaction of two uncharged molecules in the gas. The first is a precursor for atomic layer or chemical vapour deposition, a fragment of one or the product of its earlier exchanges, and the other a co-reactant, etchant, by-product or radical that it may meet. Such reactions run where doses overlap, and are only analogues of those on a surface. The reaction was listed by rule, so the same pair may react faster in another way, and its molecules may never have been made. Each is taken as a monomer, though some, such as BH3 and many of Al's, dimerise. Formulas show which atoms are joined, and no multiple bonds.", "method": {"program": "PySCF 2.15.1, in Gaussian basis sets with density fitting. Elements beyond Kr have scalar-relativistic core potentials, and lighter ones no relativity.", "search": "The learned potential OrbMol-v2 searched each molecule's shapes, conformers and spins. It sought the path from random guesses with the bonds half made, and by drawing the free molecules together, and followed each saddle down on both sides. Isomers of one complex are taken to interconvert freely.", "structures": "The lowest few forms of each molecule and the lowest path's saddles were relaxed in ωB97X-D3(BJ), in def2-TZVP with def2-SVP on C and H. So were that path's intermediates, and the reactants' complex and the deepest one where the potential binds them by over 34 kJ/mol, in one whole spin. That functional also gave the harmonic vibrations (by finite differences), the dipoles, the Mayer bond orders and the Hirshfeld charges, whose free atoms are spherical, spin-restricted Hartree–Fock ones.", "energies": "Single points on those structures in def2-TZVPD, with no counterpoise correction. ωB97M-V is the main method, and each molecule has the spin that is lowest in it. Open shells are unrestricted, and so is a singlet saddle, pair's complex or molecule with a partly filled d shell, where ωB97X-D3(BJ) finds that lower. Those states were tested for stability only in that functional, from which the others start. The d⁰ molecules of Cr, Ru and Os were tested too, unless a doubt says otherwise, but are taken as open shells only where all four functionals prefer that by 8 kJ/mol or more, since exact exchange favours it. Other singlet molecules are restricted and untested. r²SCAN has no exact exchange, and usually puts barriers too low. Spin–orbit coupling is left out, but for the levels of free O, OH and halogen atoms, which are from separate first-order PBE0 runs in our DFT code.", "CCSD(T)": "On restricted Hartree–Fock orbitals with a frozen core, in def2-TZVPP, plus MP2's change on going to def2-QZVPP. It isn't extrapolated to a complete basis. Transition metals' outer s and p shells, and the d shells of Ga to Br and In to I, are correlated in these valence bases with no counterpoise correction, which overbinds their saddles and complexes (by up to 26 kJ/mol, or 39%, in a few tests in MP2).", "thermal_terms": "Ideal gases at 1 bar, of rigid rotors with unscaled harmonic vibrations, each in one conformer. The entropy of modes under about 100 cm⁻¹ is damped by Grimme's formula. All the methods share these terms.", "rates": "Transition-state theory from the free reactants over each saddle, with Eckart's tunnelling. That is in series with their meeting, as hard spheres 5 Å across, and with the products' parting, by detailed balance with such a meeting (or for a single product, with its falling apart at kT/h). They're forward rates, in the limit of high pressure, with any complex in a steady state. An error of 10 kJ/mol changes one eightfold at 300 °C. The shared entropies' error can be tenfold too, and isn't in the spread."}, "known_errors": ["Against measurements on small molecules, ωB97M-V missed three of our five marks. Its reaction enthalpies are off by 7 kJ/mol on average (8%) in 27 cases with no transition metal, which passed, and by 20 (24%) in 14 with one, which missed. Its 16 rates of abstraction are off threefold on average, which passed. Its 12 other rates are off twentyfold, and their changes between like cases by 106%, which missed. The worst are its only two of transition metals: Ti(NMe2)4 with NH3 is ten million times too slow, for no known reason, and Fe(CO)4 with H2, which changes spin, 20,000 times too fast. Its 20 activation energies are off by 7 kJ/mol (42%), which missed. In that order CCSD(T), which lacks that Ti case, is off by 6%, 16%, elevenfold, eightfold and 21%. Four more cases have no calculated rate. Nearly all the rates are of silanes and germanes, and none is of Mo, W, Ru, Rh or Ir, nor of an exchange between centres, a silylation, an addition to an oxo or a transfer of O.", "In 47 random cases with a rate, most of them small, a separate search from other random starts gave one over ten times higher in 1 (2%), by 300,000 times, and over ten times lower in 2.", "DFT refines only the potential's lowest saddle for a stage, unless that fails. "], "molecules": {"Nb(CH3)3Cl2": {"spin": "singlet", "reacting_bonds": ["Nb–C 2.13 Å, order 1.13"], "charges_e": ["Nb +0.79"], "dipole_D": 0.05, "symmetry_number": 6}, "Si2H6": {"spin": "singlet", "reacting_bonds": ["Si–H 1.49 Å, order 0.95"], "charges_e": ["Si +0.20"], "dipole_D": 0.0, "symmetry_number": 6}, "NbH(CH3)2Cl2": {"spin": "singlet", "reacting_bonds": ["Nb–H 1.72 Å, order 0.97"], "charges_e": ["Nb +0.74"], "dipole_D": 1.85, "symmetry_number": 2}, "CH3SiH2SiH3": {"spin": "singlet", "reacting_bonds": ["Si–C 1.88 Å, order 1.11"], "charges_e": ["Si +0.23"], "dipole_D": 0.92, "symmetry_number": 1}}, "reaction_enthalpy_at_298_K_kJ_mol": {"ωB97M-V": -8.4, "PW6B95-D3(BJ)": -6.3, "PBE0-D3(BJ)": -8.8, "r²SCAN-D4": -5.8, "CCSD(T)": -3.2, "range": "5.6 kJ/mol, of values near zero", "signs": "agree"}, "of_which_zero_point_kJ_mol": 3.1, "reaction_entropy_at_298_K_J_mol_K": 21.7, "ωB97M-V_reaction_free_energy_at_1_bar_kJ_mol": {"100 °C": -16.7, "200 °C": -19.2, "300 °C": -21.7, "400 °C": -24.2}, "paths": [{"whole_spin": "singlet", "tries": 128, "path": "The lowest found. A lower one may exist.", "stages": [{"saddle_between": "the reactants' complex and the products' complex, by descents on the potential, whose saddle is like this one", "imaginary_mode_cm-1": "253i", "enthalpy_over_the_free_reactants_at_298_K_kJ_mol": {"ωB97M-V": 109.3, "PW6B95-D3(BJ)": 95.7, "PBE0-D3(BJ)": 95.1, "r²SCAN-D4": 106.6, "range": "14.2 kJ/mol, 14% of their mean size", "signs": "agree"}, "of_which_zero_point_kJ_mol": 18.1, "entropy_at_298_K_J_mol_K": -195.4, "parting": ["Nb–C 2.32 Å, order 0.68", "Si–H 1.61 Å, order 0.43"], "forming": ["Nb–H 1.84 Å, order 0.43", "Si–C 2.27 Å, order 0.48"], "other_bonds_between_the_two": ["Nb–Si 2.68 Å, order 0.46", "Nb–H 2.47 Å, order 0.12"], "charge_on_the_first_reactants_atoms_e": -0.04, "structure_Å": "Nb 0.00 0.00 0.00; C -0.03 0.28 -2.30; H -0.95 0.63 -2.79; H 0.65 -0.18 -3.04; H 0.52 1.18 -1.96; C 2.11 -0.30 -0.58; H 2.67 0.64 -0.65; H 2.27 -0.88 -1.50; H 2.53 -0.88 0.27; C 1.10 1.31 1.31; H 1.97 0.87 1.80; H 0.35 1.61 2.07; H 1.40 2.21 0.75; Cl -1.65 1.65 -0.16; Cl -0.56 -1.41 1.73; Si -0.49 -4.09 -1.61; H 0.76 -4.45 -2.34; H -1.62 -4.85 -2.22; H -0.34 -4.47 -0.19; Si -0.84 -1.78 -1.82; H -1.90 -1.30 -0.89; H -1.28 -1.62 -3.24; H 0.34 -1.66 -0.72"}]}], "rates": {"°C": [100, 200, 300, 400], "log10_rate_constant_cm3_per_molecule_and_s": {"ωB97M-V": [-31.9, -28.4, -26.2, -24.5], "PW6B95-D3(BJ)": [-30.0, -26.9, -24.9, -23.5], "PBE0-D3(BJ)": [-29.9, -26.9, -24.9, -23.4], "r²SCAN-D4": [-31.5, -28.1, -25.9, -24.3], "range": [2.0, 1.5, 1.3, 1.1]}, "ωB97M-V_log10_chance_per_collision": [-22.4, -19.0, -16.8, -15.2], "ωB97M-V_limited_at_300_°C_by": "a saddle", "ωB97M-V_tunnelling_factor_at_the_highest_saddle": [1.0, 1.0, 1.0, 1.0]}, "run_times": ["search over shapes, conformers and spins, with the learned potential OrbMol-v2, 4 runs (8 to 15 atoms): 12 to 43 s each on 4 vCPUs (AMD EPYC, Intel Xeon).", "ωB97X-D3(BJ) relaxations and vibrations, and single points in four functionals, in PySCF, 3 runs (12 to 15 atoms): 364 to 934 s each on 8 vCPUs (AMD EPYC, Intel Xeon).", "ωB97X-D3(BJ) relaxations and vibrations, and single points in four functionals, in PySCF, 2 runs (8 to 11 atoms): 60 to 149 s each on 4 vCPUs (AMD EPYC).", "search for a reaction's path, with the learned potential OrbMol-v2, 2 runs (23 atoms): 463 to 626 s each on 16 vCPUs (AMD EPYC, Intel Xeon).", "ωB97X-D3(BJ) saddle search and vibrations, and single points in four functionals, in PySCF (23 atoms): 1,009 s on 16 vCPUs (AMD EPYC).", "CCSD(T) in a triple-zeta basis, and MP2 in that and a quadruple-zeta one, in PySCF, 2 runs (12 to 15 atoms): 1,125 to 2,659 s each on 16 vCPUs (AMD EPYC, Intel Xeon).", "CCSD(T) in a triple-zeta basis, and MP2 in that and a quadruple-zeta one, in PySCF (8 atoms): 59 s on 4 vCPUs (AMD EPYC).", "search for forms with the ligands in other places, with the learned potential OrbMol-v2 (12 atoms): 25 s on 4 vCPUs (AMD EPYC).", "CCSD(T) in a triple-zeta basis, and MP2 in that and a quadruple-zeta one, in PySCF (11 atoms): 127 s on 8 vCPUs (AMD EPYC)."]}